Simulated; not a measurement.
{"material": "Ia-3 Y₂O₃(110) on F-43m AlP(110)", "family": "junctions of semiconductors and insulators", "design": {"substrate": "AlP", "film": "Y2O3", "fit": 1}, "method": "One abrupt interface between two stoichiometric slabs in vacuum, at 0 K, with the film strained to the substrate. Indices are on the axes of each space group's standard setting. Each crystal was relaxed beforehand in r²SCAN+rVV10 in VASP. The learned potential PET-MAD ranked its faces and endings, and with D3 chose the arrangement, and but for magnetic metals and some other magnets set the film's thinning and inner displacements and each slab's far face, which DFT holds as they are. r²SCAN+rVV10 in our DFT code (PAW, 480 eV, dipole correction) relaxed up to 6 Å on each side of the interface, and the same atoms of each slab alone, for up to three pairs of endings. The values are those of the pair with the highest work of separation less the cost of its two cuts, which is the potential's less what the bare slabs gain in DFT. Band edges are those of the unstrained bulk crystals in HSE06, plus any spin–orbit shift from r²SCAN in VASP, lined up by the atoms' potentials in each slab's middle, and followed to the interface along any field there.", "check_against_measurements": {"summary": "The valence offsets were compared with published measurements on 103 pairs, whatever face was measured, and the conduction offsets on 40, many of them derived from measured gaps. They were 0.91 and 0.93 eV off (root mean square). Half of the valence offsets were within 0.38 eV, but 19 missed by over 1 eV, and the worst by 3.9 eV. Sorted afterwards, those with a face that is said to be made neutral by a partly filled plane, or with a warning of a field, did no better than predicting no change, and those with a gap of over 6 eV were about 1.2 eV off. The work and the dipole are unchecked. About a fifth of the library was added after this comparison: most of its magnets, ordered alloys and semimetals, every crystal of over 24 atoms, and those with Pr, Nd or a noble gas.", "properties": {"valence offset": {"bar": "missed, with a mean error in a change of 0.92 eV, against a bar of 0.35 and 1.76 for predicting no change", "least_change_taken_as_resolved": "0.95 eV"}, "conduction offset": {"bar": "missed, with a mean error in a change of 0.70 eV, against a bar of 0.35 and 1.42 for predicting no change", "least_change_taken_as_resolved": "0.95 eV"}}}, "known_limit": "Our DFT code often warns that a k-mesh, which is shifted off Γ, lacks the crystal's symmetry. For 107 bulk crystals with that warning, the HSE06 gaps were within 0.1 eV of VASP's. Its effect on the slabs is untested.", "warnings": ["Only those faces of Y₂O₃ that have small cells were tried, so it may have one of lower energy.", "Nothing tests how far the two crystals would react in time, or whether this interface could be grown. Other faces, endings or oxygen contents can give very different values."], "substrate": {"formula": "AlP", "space_group": "F-43m", "lattice_lengths_A": [5.464, 5.464, 5.464], "face": "(110)", "cells_in_the_ending": 1, "outer_planes_before_relaxing": "AlP, AlP at 1.9 Å", "on_the_relaxed_bare_face": "each element's outermost atom lies at a depth of 0.0 Å for P and 0.6 Å for Al", "hse06_gap_eV": 2.27, "r2scan_rvv10_gap_without_spin_orbit_coupling_eV": 1.86, "spin_orbit_coupling_included": false, "bare_ionisation_energy_eV": 6.29, "bare_electron_affinity_eV": 4.02}, "film": {"formula": "Y2O3", "space_group": "Ia-3", "lattice_lengths_A": [10.585, 10.585, 10.585], "face": "(110)", "cells_in_the_ending": 1, "outer_planes_before_relaxing": "Y₃O₃, YO₃ at 0.4 Å, YO₃ at 1.9 Å, Y₃O₂ at 2.2 Å", "on_the_relaxed_bare_face": "each element's outermost atom lies at a depth of 0.0 Å for O and 0.1 Å for Y", "note": "The lattice lengths are the unstrained crystal's, and the bare levels the strained film's.", "hse06_gap_eV": 5.68, "r2scan_rvv10_gap_without_spin_orbit_coupling_eV": 4.61, "spin_orbit_coupling_included": true, "bare_ionisation_energy_eV": 6.02, "bare_electron_affinity_eV": 0.34}, "fit": "1 cell of Y₂O₃(110) on 4 of AlP(110), with [1-11] along [1-1-1], in 84.4 Å² and 180 atoms; the film is strained by +3.2% and +3.2% in the plane and −2.3% along its normal", "values": {"valence_offset_eV": -2.69, "conduction_offset_eV": 0.72, "work_of_separation_J_per_m2": 2.12, "shortest_distance_across_A": 1.78, "interface_dipole_eV": -2.96, "alignment": "straddling (type I), with the lower conduction edge in AlP and the higher valence edge in AlP"}, "standard_errors": {}, "definitions": {"valence_offset_eV": "The film's valence edge less the substrate's.", "conduction_offset_eV": "The film's conduction edge less the substrate's.", "work_of_separation_J_per_m2": "The energy to part the interface into two relaxed slabs, with the film still strained.", "shortest_distance_across_A": "The shortest distance between an atom of the substrate and one of the film.", "interface_dipole_eV": "How far joining raises the film's levels against the substrate's, from where a common vacuum level puts them."}, "search": ["the learned potential PET-MAD, with D3's dispersion, relaxed 32 placings of 2 pairs of endings, and has a work of separation of 2.12 J/m² for this one", "AlP ends, before relaxing and in one cell of its face, in AlP, AlP at 1.9 Å", "Y₂O₃ ends, before relaxing and in one cell of its face, in Y₃O₃, YO₃ at 0.4 Å, YO₃ at 1.9 Å, Y₃O₂ at 2.2 Å"], "other_endings": ["in the same DFT with Y₂O₃ ending in YO₃, Y₃O₂ at 0.4 Å, O at 0.6 Å, Y₃O₃ at 2.1 Å, which ranks 0.20 J/m² behind: valence offset −2.34 eV, conduction offset +1.07 eV, dipole −2.47 eV and work of separation 1.91 J/m², with a bare ionisation energy of 6.17 eV for Y₂O₃ and O–Al nearest across (its joined cell's furthest atom, of Al, moved 0.68 Å)"], "bonding": "shortest distance across 1.78 Å (O–Al, the film's atom first); contacts within 1.17 times their covalent radii and 0.7 Å of both atoms' shortest: O–Al 4.7 per nm² at 1.78–1.85 Å, Y–P 4.7 per nm² at 2.72–2.92 Å", "structure": {"cell_A": [[7.727, 5.464, 0.0], [-7.727, 5.464, 0.0], [0.0, 0.0, 50.4]], "symbols": "Al P Al P Al P Al P Al P Al P Al P Al P Al P Al P Al P Al P Al P Al P Al P Al P Al P Al P Al P Al P Al P Al P Al P Al P Al P Al P Al P Al P Al P Al P Al P Al P Al P Al P Al P Al P Al P Al P Al P Al P O Y O O Y Y O O Y O Y O O O Y Y O O O Y O Y O O Y Y O O Y O Y O O O Y Y O O O Y O Y O O Y Y O O Y O Y O O O Y Y O O O Y O Y O O Y Y O O Y O Y O O O Y Y O O O Y O Y O O Y Y O O Y O Y O O O Y Y O O O Y", "substrate_atoms": 80, "positions_from_the_learned_potential_A": [[-1.94, 7.79, 7.78], [-3.87, 6.69, 7.18], [-3.86, 5.47, 9.2], [5.79, 4.1, 9.29], [-1.93, 8.18, 11.23], [-3.86, 6.81, 11.19], [-3.86, 5.46, 13.14], [-1.93, 9.56, 13.14], [-1.93, 8.2, 15.07], [-3.86, 6.83, 15.07], [-3.86, 5.46, 17.0], [5.8, 4.1, 17.0], [-1.93, 8.2, 18.93], [-3.86, 6.83, 18.93], [-3.86, 5.47, 20.88], [5.79, 4.1, 20.84], [-1.9, 8.17, 22.74], [-3.83, 6.82, 22.82], [-3.79, 5.39, 24.76], [-1.92, 9.54, 24.62], [1.93, 2.33, 7.78], [-0.0, 1.22, 7.18], [-0.0, 0.0, 9.2], [1.93, 4.1, 9.29], [1.93, 2.72, 11.23], [0.0, 1.34, 11.19], [0.0, 0.0, 13.14], [1.93, 4.1, 13.14], [1.93, 2.73, 15.07], [0.0, 1.37, 15.07], [0.0, 0.0, 17.0], [1.93, 4.1, 17.0], [1.93, 2.73, 18.93], [-0.0, 1.37, 18.93], [-0.0, 10.92, 20.86], [1.93, 4.11, 20.83], [1.95, 2.71, 22.73], [-0.02, 1.39, 22.74], [7.66, 5.49, 24.67], [1.95, 3.95, 24.68], [1.93, 7.79, 7.78], [-0.0, 6.69, 7.18], [-0.0, 5.47, 9.2], [1.93, 9.56, 9.29], [1.93, 8.18, 11.23], [0.0, 6.81, 11.19], [0.0, 5.46, 13.14], [1.93, 9.56, 13.14], [1.93, 8.2, 15.07], [0.0, 6.83, 15.07], [0.0, 5.46, 17.0], [-5.8, 4.1, 17.0], [1.93, 8.2, 18.93], [0.0, 6.83, 18.93], [0.01, 5.48, 20.91], [1.93, 9.56, 20.84], [1.92, 8.28, 22.82], [0.04, 6.81, 22.92], [0.01, 5.21, 24.77], [-5.82, 4.22, 24.7], [-1.94, 2.33, 7.78], [3.86, 6.69, 7.18], [3.86, 5.47, 9.2], [-1.93, 4.1, 9.29], [-1.93, 2.72, 11.23], [3.86, 6.81, 11.19], [3.86, 5.46, 13.14], [-1.93, 4.1, 13.14], [-1.93, 2.73, 15.07], [3.86, 6.83, 15.07], [3.86, 5.46, 17.0], [-1.93, 4.1, 17.0], [-1.93, 2.73, 18.93], [3.86, 6.83, 18.93], [3.86, 5.48, 20.88], [-1.93, 4.12, 20.83], [-1.96, 2.73, 22.72], [3.82, 6.84, 22.83], [3.85, 5.3, 24.67], [-1.94, 4.0, 24.65], [5.59, 6.34, 43.22], [0.33, 4.95, 43.01], [1.96, 6.4, 43.15], [-6.0, 5.67, 42.97], [3.84, 5.07, 42.85], [-3.93, 5.0, 42.84], [-1.82, 4.14, 42.92], [-2.21, 9.07, 42.64], [-0.43, 10.53, 42.7], [1.92, 3.61, 42.63], [-2.21, 2.33, 41.56], [-3.67, 6.52, 41.37], [-0.12, 6.11, 41.28], [-4.22, 3.58, 41.28], [1.85, 7.41, 41.19], [1.86, 1.85, 41.29], [0.24, 9.02, 41.07], [3.87, 6.16, 40.97], [-0.32, 1.07, 41.04], [-1.73, 7.77, 40.97], [1.75, 3.54, 39.66], [-3.63, 5.02, 39.53], [-1.82, 3.51, 39.58], [-2.16, 9.39, 39.41], [-0.06, 10.45, 39.33], [-0.06, 4.98, 39.31], [-5.69, 6.05, 39.27], [1.69, 6.46, 39.1], [3.52, 4.95, 39.11], [-1.91, 6.4, 39.02], [1.6, 2.24, 37.74], [0.19, 8.89, 37.68], [-4.0, 3.86, 37.68], [-0.39, 0.93, 37.58], [-2.0, 2.58, 37.52], [-1.99, 8.08, 37.51], [4.12, 6.4, 37.46], [0.01, 3.85, 37.35], [3.55, 3.42, 37.35], [2.13, 7.71, 37.29], [-2.1, 6.39, 36.0], [0.21, 10.41, 35.91], [-5.68, 6.45, 35.92], [1.7, 6.04, 35.78], [-3.93, 4.97, 35.69], [3.8, 4.98, 35.69], [-1.84, 9.37, 35.6], [-2.17, 3.49, 35.45], [-0.33, 5.0, 35.46], [1.97, 9.02, 35.38], [-2.27, 7.7, 34.08], [4.05, 6.53, 34.03], [-0.14, 0.63, 34.03], [3.47, 3.55, 33.92], [1.86, 1.91, 33.86], [1.86, 7.33, 33.86], [0.26, 3.55, 33.8], [-3.86, 6.09, 33.7], [-0.32, 6.52, 33.69], [-1.73, 2.24, 33.64], [1.75, 9.01, 32.34], [4.07, 5.0, 32.26], [-1.82, 8.96, 32.27], [-2.16, 3.9, 32.12], [-0.06, 4.97, 32.03], [-0.07, 10.44, 32.03], [2.02, 6.04, 31.95], [-6.04, 6.45, 31.8], [-4.2, 4.94, 31.81], [5.84, 6.4, 31.72], [1.6, 7.7, 30.4], [0.21, 3.43, 30.34], [3.71, 3.86, 30.36], [-0.39, 6.38, 30.2], [-1.99, 8.01, 30.25], [-1.99, 2.61, 30.22], [-3.6, 6.39, 30.13], [-0.03, 9.34, 30.07], [-4.15, 3.42, 30.08], [2.16, 2.23, 30.02], [5.65, 6.35, 28.62], [0.25, 4.89, 28.56], [2.05, 6.33, 28.61], [-5.97, 6.02, 28.42], [3.79, 4.92, 28.34], [-3.88, 4.89, 28.37], [-1.76, 3.92, 28.29], [-2.31, 8.82, 28.17], [-0.28, 10.4, 28.17], [1.99, 3.44, 28.03], [-2.28, 2.22, 26.82], [-3.71, 6.36, 26.34], [-0.02, 5.99, 26.39], [-4.17, 3.18, 27.19], [1.92, 7.44, 26.61], [1.92, 1.82, 26.6], [0.2, 8.58, 27.21], [3.86, 6.09, 26.27], [-0.16, 0.99, 26.22], [-1.62, 7.62, 26.53]], "relaxed_positions_A": [[-1.94, 7.79, 7.78], [-3.87, 6.69, 7.18], [-3.86, 5.47, 9.2], [5.79, 4.1, 9.29], [-1.93, 8.18, 11.23], [-3.86, 6.81, 11.19], [-3.86, 5.46, 13.14], [-1.93, 9.56, 13.14], [-1.93, 8.2, 15.07], [-3.86, 6.83, 15.07], [-3.86, 5.46, 17.0], [5.8, 4.1, 17.0], [-1.93, 8.2, 18.93], [-3.86, 6.83, 18.93], [-3.86, 5.47, 20.88], [5.79, 4.1, 20.85], [-1.9, 8.16, 22.75], [-3.84, 6.81, 22.85], [-3.79, 5.4, 24.79], [-1.91, 9.52, 24.65], [1.93, 2.33, 7.78], [-0.0, 1.22, 7.18], [-0.0, 0.0, 9.2], [1.93, 4.1, 9.29], [1.93, 2.72, 11.23], [0.0, 1.34, 11.19], [0.0, 0.0, 13.14], [1.93, 4.1, 13.14], [1.93, 2.73, 15.07], [0.0, 1.37, 15.07], [0.0, 0.0, 17.0], [1.93, 4.1, 17.0], [1.93, 2.73, 18.93], [0.0, 1.37, 18.93], [-0.0, 10.92, 20.86], [1.94, 4.11, 20.84], [1.95, 2.71, 22.73], [-0.02, 1.39, 22.76], [7.65, 5.51, 24.69], [1.96, 3.94, 24.71], [1.93, 7.79, 7.78], [-0.0, 6.69, 7.18], [-0.0, 5.47, 9.2], [1.93, 9.56, 9.29], [1.93, 8.18, 11.23], [0.0, 6.81, 11.19], [0.0, 5.46, 13.14], [1.93, 9.56, 13.14], [1.93, 8.2, 15.07], [0.0, 6.83, 15.07], [0.0, 5.46, 17.0], [-5.8, 4.1, 17.0], [1.93, 8.2, 18.93], [0.0, 6.83, 18.93], [0.01, 5.49, 20.91], [1.93, 9.56, 20.85], [1.92, 8.29, 22.83], [0.04, 6.8, 22.94], [0.02, 5.21, 24.79], [-5.83, 4.23, 24.74], [-1.94, 2.33, 7.78], [3.86, 6.69, 7.18], [3.86, 5.47, 9.2], [-1.93, 4.1, 9.29], [-1.93, 2.72, 11.23], [3.86, 6.81, 11.19], [3.86, 5.46, 13.14], [-1.93, 4.1, 13.14], [-1.93, 2.73, 15.07], [3.86, 6.83, 15.07], [3.86, 5.46, 17.0], [-1.93, 4.1, 17.0], [-1.93, 2.73, 18.93], [3.86, 6.83, 18.93], [3.85, 5.48, 20.89], [-1.93, 4.12, 20.84], [-1.96, 2.73, 22.73], [3.82, 6.83, 22.86], [3.86, 5.3, 24.7], [-1.94, 3.99, 24.68], [5.58, 6.35, 43.22], [0.32, 4.96, 43.01], [1.95, 6.42, 43.15], [-6.01, 5.69, 42.97], [3.82, 5.09, 42.85], [-3.94, 5.02, 42.84], [-1.83, 4.16, 42.92], [-2.22, 9.09, 42.64], [-0.44, 10.54, 42.7], [1.91, 3.62, 42.63], [-2.22, 2.34, 41.56], [-3.69, 6.53, 41.37], [-0.13, 6.13, 41.28], [-4.23, 3.6, 41.28], [1.84, 7.42, 41.19], [1.84, 1.87, 41.29], [0.22, 9.03, 41.07], [3.86, 6.18, 40.97], [-0.33, 1.09, 41.04], [-1.74, 7.79, 40.97], [1.73, 3.55, 39.66], [-3.64, 5.03, 39.53], [-1.83, 3.52, 39.58], [-2.17, 9.4, 39.41], [-0.07, 10.46, 39.33], [-0.07, 4.99, 39.31], [-5.7, 6.06, 39.27], [1.68, 6.47, 39.1], [3.51, 4.97, 39.11], [-1.92, 6.42, 39.02], [1.59, 2.26, 37.74], [0.17, 8.9, 37.68], [-4.01, 3.87, 37.68], [-0.4, 0.95, 37.58], [-2.01, 2.59, 37.52], [-2.01, 8.1, 37.51], [4.11, 6.41, 37.46], [-0.0, 3.86, 37.35], [3.53, 3.44, 37.35], [2.12, 7.73, 37.29], [-2.12, 6.41, 36.0], [0.19, 10.43, 35.91], [-5.7, 6.47, 35.92], [1.69, 6.06, 35.78], [-3.94, 4.99, 35.69], [3.78, 4.99, 35.69], [-1.85, 9.38, 35.6], [-2.19, 3.51, 35.45], [-0.35, 5.01, 35.46], [1.96, 9.03, 35.38], [-2.28, 7.71, 34.08], [4.03, 6.54, 34.03], [-0.15, 0.64, 34.03], [3.46, 3.56, 33.92], [1.85, 1.92, 33.86], [1.85, 7.34, 33.86], [0.25, 3.56, 33.8], [-3.87, 6.1, 33.7], [-0.33, 6.54, 33.69], [-1.75, 2.25, 33.64], [1.74, 9.03, 32.34], [4.06, 5.02, 32.26], [-1.83, 8.97, 32.27], [-2.17, 3.92, 32.12], [-0.08, 4.99, 32.03], [-0.08, 10.45, 32.03], [2.01, 6.06, 31.95], [-6.05, 6.47, 31.8], [-4.21, 4.96, 31.81], [5.83, 6.41, 31.72], [1.58, 7.72, 30.38], [0.21, 3.44, 30.36], [3.71, 3.87, 30.37], [-0.4, 6.39, 30.22], [-2.0, 8.03, 30.25], [-2.0, 2.62, 30.22], [-3.6, 6.4, 30.16], [-0.04, 9.36, 30.09], [-4.16, 3.43, 30.1], [2.16, 2.24, 30.01], [5.65, 6.35, 28.65], [0.25, 4.9, 28.56], [2.05, 6.33, 28.64], [-5.97, 6.03, 28.44], [3.79, 4.93, 28.34], [-3.88, 4.9, 28.37], [-1.77, 3.93, 28.32], [-2.32, 8.83, 28.18], [-0.28, 10.4, 28.17], [1.98, 3.44, 28.05], [-2.29, 2.23, 26.83], [-3.71, 6.35, 26.38], [-0.01, 5.98, 26.41], [-4.17, 3.17, 27.24], [1.92, 7.45, 26.61], [1.91, 1.82, 26.59], [0.21, 8.53, 27.3], [3.86, 6.1, 26.29], [-0.17, 0.99, 26.25], [-1.62, 7.6, 26.56]], "largest_force_eV_per_A": 0.057}, "run_times": ["structure search with the learned potential PET-MAD and D3 (180 atoms): 531 s on 16 vCPUs (AMD EPYC).", "r²SCAN+rVV10 potentials and edges of a bulk crystal in our DFT code, 2 runs (2 to 40 atoms): 9 to 12 s each on 16 vCPUs (AMD EPYC).", "HSE06 band edges of a bulk crystal in our DFT code (2 atoms): 4 s on 16 vCPUs (AMD EPYC).", "HSE06 band edges of a bulk crystal in our DFT code (40 atoms): 12 s on 60 vCPUs (AMD EPYC).", "r²SCAN+rVV10 relaxation of a slab in our DFT code, 5 runs (80 to 180 atoms): 29 to 350 s each on 16 vCPUs (AMD EPYC, Intel Xeon).", "r²SCAN+rVV10 single point of a slab in our DFT code, 5 runs (80 to 180 atoms): 34 to 479 s each on 16 vCPUs (AMD EPYC)."]}